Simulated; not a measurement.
{"material": "I-42d AgGaTe₂(103) on P6₃/mmc MoS₂(0001)", "family": "junctions of semiconductors and insulators", "design": {"substrate": "MoS2", "film": "AgGaTe2", "fit": 1}, "method": "One abrupt interface between two stoichiometric slabs in vacuum, at 0 K, with the film strained to the substrate. Indices are on the axes of each space group's standard setting. Each crystal was relaxed beforehand in r²SCAN+rVV10 in VASP. The learned potential PET-MAD ranked its faces and endings, and with D3 chose the arrangement, and but for magnetic metals and some other magnets set the film's thinning and inner displacements and each slab's far face, which DFT holds as they are. r²SCAN+rVV10 in our DFT code (PAW, 480 eV, dipole correction) relaxed up to 6 Å on each side of the interface, and the same atoms of each slab alone, for up to three pairs of endings. The values are those of the pair with the highest work of separation less the cost of its two cuts, which is the potential's less what the bare slabs gain in DFT. Band edges are those of the unstrained bulk crystals in HSE06, plus any spin–orbit shift from r²SCAN in VASP, lined up by the atoms' potentials in each slab's middle, and followed to the interface along any field there.", "check_against_measurements": {"summary": "The valence offsets were compared with published measurements on 103 pairs, whatever face was measured, and the conduction offsets on 40, many of them derived from measured gaps. They were 0.91 and 0.93 eV off (root mean square). Half of the valence offsets were within 0.38 eV, but 19 missed by over 1 eV, and the worst by 3.9 eV. Sorted afterwards, those with a face that is said to be made neutral by a partly filled plane, or with a warning of a field, did no better than predicting no change, and those with a gap of over 6 eV were about 1.2 eV off. The work and the dipole are unchecked. About a fifth of the library was added after this comparison: most of its magnets, ordered alloys and semimetals, every crystal of over 24 atoms, and those with Pr, Nd or a noble gas.", "properties": {"valence offset": {"bar": "missed, with a mean error in a change of 0.92 eV, against a bar of 0.35 and 1.76 for predicting no change", "least_change_taken_as_resolved": "0.95 eV"}, "conduction offset": {"bar": "missed, with a mean error in a change of 0.70 eV, against a bar of 0.35 and 1.42 for predicting no change", "least_change_taken_as_resolved": "0.95 eV"}}}, "known_limit": "Our DFT code often warns that a k-mesh, which is shifted off Γ, lacks the crystal's symmetry. For 107 bulk crystals with that warning, the HSE06 gaps were within 0.1 eV of VASP's. Its effect on the slabs is untested.", "warnings": ["Nothing tests how far the two crystals would react in time, or whether this interface could be grown. Other faces, endings or oxygen contents can give very different values."], "substrate": {"formula": "MoS2", "space_group": "P6_3/mmc", "lattice_lengths_A": [3.175, 3.175, 12.402], "face": "(0001)", "cells_in_the_ending": 1, "outer_planes_before_relaxing": "S, Mo at 1.6 Å", "on_the_relaxed_bare_face": "each element's outermost atom lies at a depth of 0.0 Å for S and 1.6 Å for Mo", "hse06_gap_eV": 1.45, "r2scan_rvv10_gap_without_spin_orbit_coupling_eV": 1.01, "spin_orbit_coupling_included": true, "bare_ionisation_energy_eV": 5.73, "bare_electron_affinity_eV": 4.29}, "film": {"formula": "AgGaTe2", "space_group": "I-42d", "lattice_lengths_A": [6.32, 6.32, 12.068], "face": "(103)", "cells_in_the_ending": 1, "outer_planes_before_relaxing": "Ag, Te at 0.4 Å, Ag at 0.8 Å, Te at 1.2 Å", "on_the_relaxed_bare_face": "each element's outermost atom lies at a depth of 0.0 Å for Te, 0.8 Å for Ag and 2.0 Å for Ga", "note": "The lattice lengths are the unstrained crystal's, and the bare levels the strained film's.", "hse06_gap_eV": 1.06, "r2scan_rvv10_gap_without_spin_orbit_coupling_eV": 0.77, "spin_orbit_coupling_included": true, "bare_ionisation_energy_eV": 5.28, "bare_electron_affinity_eV": 4.22}, "fit": "1 cell of AgGaTe₂(103) on 8 of MoS₂(0001), with [010] along [11-20], in 69.8 Å² and 152 atoms; the film is strained by +0.5% and −2.1% in the plane and +0.7% along its normal", "values": {"valence_offset_eV": 0.61, "conduction_offset_eV": 0.23, "work_of_separation_J_per_m2": 0.25, "shortest_distance_across_A": 2.65, "interface_dipole_eV": 0.16, "alignment": "staggered (type II), with the lower conduction edge in MoS₂ and the higher valence edge in AgGaTe₂"}, "standard_errors": {}, "definitions": {"valence_offset_eV": "The film's valence edge less the substrate's.", "conduction_offset_eV": "The film's conduction edge less the substrate's.", "work_of_separation_J_per_m2": "The energy to part the interface into two relaxed slabs, with the film still strained.", "shortest_distance_across_A": "The shortest distance between an atom of the substrate and one of the film.", "interface_dipole_eV": "How far joining raises the film's levels against the substrate's, from where a common vacuum level puts them."}, "search": ["the learned potential PET-MAD, with D3's dispersion, relaxed 32 placings of 2 pairs of endings, and has a work of separation of 0.26 J/m² for this one", "MoS₂ ends, before relaxing and in one cell of its face, in S, Mo at 1.6 Å", "AgGaTe₂ ends, before relaxing and in one cell of its face, in Ag, Te at 0.4 Å, Ag at 0.8 Å, Te at 1.2 Å"], "other_endings": ["in the same DFT with AgGaTe₂ ending in Te, Ga at 0.5 Å, Te at 0.9 Å, Ga at 1.3 Å, which ranks 0.06 J/m² behind: valence offset −0.01 eV, conduction offset −0.40 eV, dipole −0.17 eV and work of separation 0.19 J/m², with a bare ionisation energy of 5.58 eV for AgGaTe₂ and Te–S nearest across (its joined cell's furthest atom, of Ga, moved 0.84 Å)"], "bonding": "shortest distance across 2.65 Å (Ag–S, the film's atom first); contacts within 1.17 times their covalent radii and 0.7 Å of both atoms' shortest: Ag–S 1.4 per nm² at 2.65 Å", "structure": {"cell_A": [[-6.35, 0.0, 0.0], [3.175, -10.998, 0.0], [0.0, 0.0, 61.44]], "symbols": "S Mo S S Mo S S Mo S S Mo S S Mo S S Mo S S Mo S S Mo S S Mo S S Mo S S Mo S S Mo S S Mo S S Mo S S Mo S S Mo S S Mo S S Mo S S Mo S S Mo S S Mo S S Mo S S Mo S S Mo S S Mo S S Mo S S Mo S S Mo S S Mo S S Mo S S Mo S S Mo S Te Ga Te Ga Te Ag Te Ag Te Ga Te Ga Te Ag Te Ag Te Ga Te Ga Te Ag Te Ag Te Ga Te Ga Te Ag Te Ag Te Ga Te Ga Te Ag Te Ag Te Ga Te Ga Te Ag Te Ag Te Ga Te Ga Te Ag Te Ag", "substrate_atoms": 96, "positions_from_the_learned_potential_A": [[-0.0, -7.33, 6.71], [-1.59, -6.42, 8.27], [-0.0, -7.33, 9.82], [-1.59, -6.42, 12.87], [0.0, -7.33, 14.43], [-1.59, -6.42, 15.98], [0.0, -7.33, 19.07], [-1.59, -6.42, 20.63], [0.0, -7.33, 22.18], [-1.59, -6.41, 25.19], [-0.01, -7.34, 26.74], [-1.58, -6.43, 28.31], [-1.59, -4.58, 6.71], [-3.18, -3.67, 8.27], [-1.59, -4.58, 9.82], [-3.17, -3.67, 12.87], [-1.59, -4.58, 14.43], [-3.17, -3.67, 15.98], [-1.59, -4.58, 19.07], [-3.17, -3.67, 20.63], [-1.59, -4.58, 22.18], [-3.17, -3.66, 25.21], [-1.59, -4.59, 26.77], [-3.17, -3.67, 28.32], [-3.18, -1.83, 6.71], [-4.76, -0.92, 8.27], [-3.18, -1.83, 9.82], [-4.76, -0.92, 12.87], [-3.17, -1.83, 14.43], [-4.76, -0.92, 15.98], [-3.17, -1.83, 19.07], [-4.76, -0.92, 20.63], [-3.17, -1.83, 22.18], [-4.76, -0.92, 25.22], [-3.17, -1.84, 26.77], [-4.75, -0.91, 28.33], [-3.18, -7.33, 6.71], [1.59, -6.42, 8.27], [-3.18, -7.33, 9.82], [1.59, -6.42, 12.87], [-3.17, -7.33, 14.43], [1.59, -6.42, 15.98], [-3.17, -7.33, 19.07], [1.59, -6.42, 20.63], [-3.17, -7.33, 22.18], [1.59, -6.41, 25.2], [-3.17, -7.34, 26.75], [1.58, -6.44, 28.28], [-4.76, -4.58, 6.71], [-0.0, -3.67, 8.27], [-4.76, -4.58, 9.82], [0.0, -3.67, 12.87], [-4.76, -4.58, 14.43], [0.0, -3.67, 15.98], [-4.76, -4.58, 19.07], [0.0, -3.67, 20.63], [-4.76, -4.58, 22.18], [0.0, -3.66, 25.23], [-4.75, -4.59, 26.77], [0.01, -3.68, 28.34], [-0.0, -1.83, 6.71], [-1.59, -0.92, 8.27], [-0.0, -1.83, 9.82], [-1.59, -0.92, 12.87], [0.0, -1.83, 14.43], [-1.59, -0.92, 15.98], [0.0, -1.83, 19.07], [-1.59, -0.92, 20.63], [0.0, -1.83, 22.18], [-1.58, -0.92, 25.22], [0.0, -1.83, 26.79], [-1.59, -0.91, 28.33], [1.59, -10.08, 6.71], [-0.0, -9.16, 8.27], [1.59, -10.08, 9.82], [0.0, -9.16, 12.87], [1.59, -10.08, 14.43], [0.0, -9.16, 15.98], [1.59, -10.08, 19.07], [0.0, -9.16, 20.63], [1.59, -10.08, 22.18], [0.0, -9.18, 25.2], [1.59, -10.08, 26.77], [-0.0, -9.16, 28.32], [-1.59, -10.08, 6.71], [-3.18, -9.16, 8.27], [-1.59, -10.08, 9.82], [-3.17, -9.16, 12.87], [-1.59, -10.08, 14.43], [-3.17, -9.16, 15.98], [-1.59, -10.08, 19.07], [-3.17, -9.16, 20.63], [-1.59, -10.08, 22.18], [-3.17, -9.17, 25.21], [-1.58, -10.08, 26.77], [-3.17, -9.15, 28.31], [2.17, -8.96, 54.73], [1.08, -7.18, 53.44], [-4.31, -4.78, 53.82], [-5.38, -2.87, 52.46], [-4.04, -0.69, 52.72], [-2.75, -9.59, 52.47], [-0.92, -7.47, 51.8], [-2.71, -5.35, 51.59], [-1.1, -3.16, 50.97], [-2.59, -0.99, 50.55], [2.12, -9.93, 50.12], [0.56, -7.86, 49.68], [-4.15, -5.86, 49.23], [0.56, -3.65, 48.82], [-4.03, -1.57, 48.4], [-2.61, -10.48, 47.98], [-0.98, -8.29, 47.61], [-2.59, -6.29, 47.12], [-1.1, -4.18, 46.69], [-2.59, -2.07, 46.26], [-0.99, -0.06, 45.77], [0.56, -8.87, 45.4], [-4.03, -6.79, 44.98], [0.56, -4.7, 44.56], [-4.15, -2.51, 44.19], [-5.76, -0.51, 43.71], [-1.1, -9.4, 43.27], [-2.59, -7.29, 42.85], [-0.99, -5.28, 42.35], [-2.61, -3.09, 41.98], [-0.86, -1.01, 41.56], [0.56, -9.92, 41.14], [2.2, -7.73, 40.77], [0.59, -5.73, 40.29], [-4.28, -3.62, 39.85], [-5.76, -1.51, 39.43], [-0.99, -10.5, 38.93], [-2.61, -8.31, 38.56], [-0.86, -6.22, 38.15], [-2.61, -4.14, 37.72], [-0.98, -1.95, 37.36], [0.59, -10.94, 36.87], [2.07, -8.84, 36.43], [0.53, -6.75, 35.97], [-4.18, -4.73, 35.57], [0.64, -2.49, 35.15], [-4.06, -0.31, 34.7], [-2.99, -9.35, 34.02], [-1.08, -7.22, 33.95], [-2.67, -5.14, 33.46], [-1.02, -3.09, 33.01], [-2.09, -0.74, 33.05], [2.27, -10.09, 31.61], [1.08, -7.73, 32.32], [-3.81, -5.68, 31.26], [0.44, -4.0, 30.88]], "relaxed_positions_A": [[-0.0, -7.33, 6.71], [-1.59, -6.42, 8.27], [-0.0, -7.33, 9.82], [-1.59, -6.42, 12.87], [0.0, -7.33, 14.43], [-1.59, -6.42, 15.98], [0.0, -7.33, 19.07], [-1.59, -6.42, 20.63], [0.0, -7.33, 22.18], [-1.59, -6.4, 25.22], [0.0, -7.34, 26.76], [-1.58, -6.43, 28.34], [-1.59, -4.58, 6.71], [-3.18, -3.67, 8.27], [-1.59, -4.58, 9.82], [-3.17, -3.67, 12.87], [-1.59, -4.58, 14.43], [-3.17, -3.67, 15.98], [-1.59, -4.58, 19.07], [-3.17, -3.67, 20.63], [-1.59, -4.58, 22.18], [-3.16, -3.67, 25.24], [-1.58, -4.59, 26.8], [-3.17, -3.66, 28.35], [-3.18, -1.83, 6.71], [-4.76, -0.92, 8.27], [-3.18, -1.83, 9.82], [-4.76, -0.92, 12.87], [-3.17, -1.83, 14.43], [-4.76, -0.92, 15.98], [-3.17, -1.83, 19.07], [-4.76, -0.92, 20.63], [-3.17, -1.83, 22.18], [-4.76, -0.92, 25.25], [-3.17, -1.83, 26.79], [-4.75, -0.91, 28.36], [-3.18, -7.33, 6.71], [1.59, -6.42, 8.27], [-3.18, -7.33, 9.82], [1.59, -6.42, 12.87], [-3.17, -7.33, 14.43], [1.59, -6.42, 15.98], [-3.17, -7.33, 19.07], [1.59, -6.42, 20.63], [-3.17, -7.33, 22.18], [1.59, -6.41, 25.22], [-3.17, -7.33, 26.77], [1.58, -6.43, 28.31], [-4.76, -4.58, 6.71], [-0.0, -3.67, 8.27], [-4.76, -4.58, 9.82], [0.0, -3.67, 12.87], [-4.76, -4.58, 14.43], [0.0, -3.67, 15.98], [-4.76, -4.58, 19.07], [0.0, -3.67, 20.63], [-4.76, -4.58, 22.18], [0.0, -3.66, 25.25], [-4.75, -4.59, 26.79], [0.01, -3.68, 28.37], [-0.0, -1.83, 6.71], [-1.59, -0.92, 8.27], [-0.0, -1.83, 9.82], [-1.59, -0.92, 12.87], [0.0, -1.83, 14.43], [-1.59, -0.92, 15.98], [0.0, -1.83, 19.07], [-1.59, -0.92, 20.63], [0.0, -1.83, 22.18], [-1.58, -0.92, 25.25], [0.0, -1.83, 26.81], [-1.59, -0.91, 28.36], [1.59, -10.08, 6.71], [-0.0, -9.16, 8.27], [1.59, -10.08, 9.82], [0.0, -9.16, 12.87], [1.59, -10.08, 14.43], [0.0, -9.16, 15.98], [1.59, -10.08, 19.07], [0.0, -9.16, 20.63], [1.59, -10.08, 22.18], [0.01, -9.18, 25.23], [1.59, -10.08, 26.8], [0.0, -9.15, 28.34], [-1.59, -10.08, 6.71], [-3.18, -9.16, 8.27], [-1.59, -10.08, 9.82], [-3.17, -9.16, 12.87], [-1.59, -10.08, 14.43], [-3.17, -9.16, 15.98], [-1.59, -10.08, 19.07], [-3.17, -9.16, 20.63], [-1.59, -10.08, 22.18], [-3.17, -9.17, 25.23], [-1.58, -10.08, 26.79], [-3.17, -9.15, 28.34], [2.17, -8.97, 54.73], [1.07, -7.19, 53.44], [-4.32, -4.79, 53.82], [-5.38, -2.88, 52.46], [-4.05, -0.71, 52.72], [-2.75, -9.6, 52.48], [-0.93, -7.48, 51.81], [-2.72, -5.36, 51.59], [-1.11, -3.17, 50.97], [-2.59, -1.0, 50.56], [2.12, -9.95, 50.13], [0.56, -7.88, 49.68], [-4.16, -5.87, 49.23], [0.56, -3.66, 48.82], [-4.04, -1.58, 48.4], [-2.62, -10.5, 47.98], [-0.98, -8.31, 47.61], [-2.59, -6.3, 47.13], [-1.11, -4.19, 46.69], [-2.59, -2.08, 46.27], [-0.99, -0.07, 45.77], [0.56, -8.88, 45.4], [-4.04, -6.8, 44.98], [0.56, -4.72, 44.56], [-4.16, -2.53, 44.19], [-5.77, -0.52, 43.71], [-1.11, -9.41, 43.27], [-2.59, -7.3, 42.85], [-0.99, -5.29, 42.35], [-2.62, -3.1, 41.98], [-0.86, -1.02, 41.57], [0.56, -9.93, 41.14], [2.19, -7.74, 40.78], [0.58, -5.74, 40.29], [-4.28, -3.63, 39.85], [-5.77, -1.52, 39.43], [-0.99, -10.51, 38.93], [-2.62, -8.32, 38.56], [-0.86, -6.24, 38.15], [-2.62, -4.15, 37.72], [-0.98, -1.96, 37.36], [0.58, -10.96, 36.87], [2.07, -8.85, 36.44], [0.53, -6.76, 35.98], [-4.2, -4.73, 35.57], [0.62, -2.49, 35.14], [-4.07, -0.32, 34.71], [-3.0, -9.31, 34.03], [-1.06, -7.21, 33.94], [-2.66, -5.14, 33.49], [-1.05, -3.07, 33.0], [-2.12, -0.72, 33.07], [2.27, -10.09, 31.63], [1.12, -7.71, 32.33], [-3.76, -5.68, 31.25], [0.47, -4.04, 30.95]], "largest_force_eV_per_A": 0.073}, "run_times": ["structure search with the learned potential PET-MAD and D3 (152 atoms): 239 s on 16 vCPUs (Intel Xeon).", "r²SCAN+rVV10 potentials and edges of a bulk crystal in our DFT code, 2 runs (6 to 8 atoms): 5 to 8 s each on 16 vCPUs (AMD EPYC, Intel Xeon).", "HSE06 band edges of a bulk crystal in our DFT code, 2 runs (6 to 8 atoms): 6 to 13 s each on 16 vCPUs (AMD EPYC).", "r²SCAN+rVV10 relaxation of a slab in our DFT code, 5 runs (56 to 152 atoms): 65 to 401 s each on 16 vCPUs (AMD EPYC, Intel Xeon).", "r²SCAN+rVV10 single point of a slab in our DFT code, 5 runs (56 to 152 atoms): 42 to 200 s each on 16 vCPUs (AMD EPYC, Intel Xeon)."]}